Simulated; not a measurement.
{"material": "I-42d AgInTe₂(110) on F-43m GaP(110)", "family": "junctions of semiconductors and insulators", "design": {"substrate": "GaP", "film": "AgInTe2", "fit": 1}, "method": "One abrupt interface between two stoichiometric slabs in vacuum, at 0 K, with the film strained to the substrate. Indices are on the axes of each space group's standard setting. Each crystal was relaxed beforehand in r²SCAN+rVV10 in VASP. The learned potential PET-MAD ranked its faces and endings, and with D3 chose the arrangement, and but for magnetic metals and some other magnets set the film's thinning and inner displacements and each slab's far face, which DFT holds as they are. r²SCAN+rVV10 in our DFT code (PAW, 480 eV, dipole correction) relaxed up to 6 Å on each side of the interface, and the same atoms of each slab alone, for up to three pairs of endings. The values are those of the pair with the highest work of separation less the cost of its two cuts, which is the potential's less what the bare slabs gain in DFT. Band edges are those of the unstrained bulk crystals in HSE06, plus any spin–orbit shift from r²SCAN in VASP, lined up by the atoms' potentials in each slab's middle, and followed to the interface along any field there.", "check_against_measurements": {"summary": "The valence offsets were compared with published measurements on 103 pairs, whatever face was measured, and the conduction offsets on 40, many of them derived from measured gaps. They were 0.91 and 0.93 eV off (root mean square). Half of the valence offsets were within 0.38 eV, but 19 missed by over 1 eV, and the worst by 3.9 eV. Sorted afterwards, those with a face that is said to be made neutral by a partly filled plane, or with a warning of a field, did no better than predicting no change, and those with a gap of over 6 eV were about 1.2 eV off. The work and the dipole are unchecked. About a fifth of the library was added after this comparison: most of its magnets, ordered alloys and semimetals, every crystal of over 24 atoms, and those with Pr, Nd or a noble gas.", "properties": {"valence offset": {"bar": "missed, with a mean error in a change of 0.92 eV, against a bar of 0.35 and 1.76 for predicting no change", "least_change_taken_as_resolved": "0.95 eV"}, "conduction offset": {"bar": "missed, with a mean error in a change of 0.70 eV, against a bar of 0.35 and 1.42 for predicting no change", "least_change_taken_as_resolved": "0.95 eV"}}}, "known_limit": "Our DFT code often warns that a k-mesh, which is shifted off Γ, lacks the crystal's symmetry. For 107 bulk crystals with that warning, the HSE06 gaps were within 0.1 eV of VASP's. Its effect on the slabs is untested.", "warnings": ["Nothing tests how far the two crystals would react in time, or whether this interface could be grown. Other faces, endings or oxygen contents can give very different values."], "caution": "Some of these results are doubtful; see the notes after them.", "substrate": {"formula": "GaP", "space_group": "F-43m", "lattice_lengths_A": [5.434, 5.434, 5.434], "face": "(110)", "cells_in_the_ending": 1, "outer_planes_before_relaxing": "GaP, GaP at 1.9 Å", "on_the_relaxed_bare_face": "each element's outermost atom lies at a depth of 0.0 Å for P and 0.6 Å for Ga", "hse06_gap_eV": 2.21, "r2scan_rvv10_gap_without_spin_orbit_coupling_eV": 1.79, "spin_orbit_coupling_included": true, "bare_ionisation_energy_eV": 5.75, "bare_electron_affinity_eV": 3.53}, "film": {"formula": "AgInTe2", "space_group": "I-42d", "lattice_lengths_A": [6.496, 6.496, 12.691], "face": "(110)", "cells_in_the_ending": 1, "outer_planes_before_relaxing": "AgInTe₂, AgInTe₂ at 2.3 Å", "on_the_relaxed_bare_face": "each element's outermost atom lies at a depth of 0.0 Å for Te, 1.0 Å for Ag and 1.0 Å for In", "note": "The lattice lengths are the unstrained crystal's, and the bare levels the strained film's.", "hse06_gap_eV": 0.8, "r2scan_rvv10_gap_without_spin_orbit_coupling_eV": 0.55, "spin_orbit_coupling_included": true, "bare_ionisation_energy_eV": 5.31, "bare_electron_affinity_eV": 4.51}, "fit": "2 cells of AgInTe₂(110) on 6 of GaP(110), with [1-10] along [1-1-1], in 125.3 Å² and 200 atoms; the film is strained by +4.9% and +2.5% in the plane and −3.6% along its normal", "values": {"valence_offset_eV": 0.22, "conduction_offset_eV": -1.2, "work_of_separation_J_per_m2": 0.57, "shortest_distance_across_A": 2.44, "interface_dipole_eV": -0.22, "alignment": "straddling (type I), with the lower conduction edge in AgInTe₂ and the higher valence edge in AgInTe₂"}, "standard_errors": {}, "definitions": {"valence_offset_eV": "The film's valence edge less the substrate's.", "conduction_offset_eV": "The film's conduction edge less the substrate's.", "work_of_separation_J_per_m2": "The energy to part the interface into two relaxed slabs, with the film still strained.", "shortest_distance_across_A": "The shortest distance between an atom of the substrate and one of the film.", "interface_dipole_eV": "How far joining raises the film's levels against the substrate's, from where a common vacuum level puts them."}, "search": ["the learned potential PET-MAD, with D3's dispersion, relaxed 32 placings, and has a work of separation of 0.56 J/m² for this one", "GaP ends, before relaxing and in one cell of its face, in GaP, GaP at 1.9 Å", "AgInTe₂ ends, before relaxing and in one cell of its face, in AgInTe₂, AgInTe₂ at 2.3 Å"], "other_endings": [], "bonding": "shortest distance across 2.44 Å (Ag–P, the film's atom first); contacts within 1.17 times their covalent radii and 0.7 Å of both atoms' shortest: Ag–P 1.6 per nm² at 2.44–2.56 Å, In–P 1.6 per nm² at 2.49–2.73 Å, Ag–Ga 0.8 per nm² at 2.49 Å, Te–P 1.6 per nm² at 2.54–2.57 Å, Te–Ga 1.6 per nm² at 2.59–2.69 Å, In–Ga 0.8 per nm² at 2.70 Å", "structure": {"cell_A": [[7.685, 5.434, 0.0], [-7.685, 10.869, 0.0], [0.0, 0.0, 53.76]], "symbols": "Ga P Ga P Ga P Ga P Ga P Ga P Ga P Ga P Ga P Ga P Ga P Ga P Ga P Ga P Ga P Ga P Ga P Ga P Ga P Ga P Ga P Ga P Ga P Ga P Ga P Ga P Ga P Ga P Ga P Ga P Ga P Ga P Ga P Ga P Ga P Ga P Ga P Ga P Ga P Ga P Ga P Ga P Ga P Ga P Ga P Ga P Ga P Ga P Ga P Ga P Ga P Ga P Ga P Ga P Ga P Ga P Ga P Ga P Ga P Ga P Te Ag In Te Te Ag In Te Te Ag In Te Te Ag In Te Te Ag In Te Te Ag In Te Te Ag In Te Te Ag In Te Te Ag In Te Te Ag In Te Te Ag In Te Te Ag In Te Te Ag In Te Te Ag In Te Te Ag In Te Te Ag In Te Te Ag In Te Te Ag In Te Te Ag In Te Te Ag In Te", "substrate_atoms": 120, "positions_from_the_learned_potential_A": [[-1.93, 7.77, 7.56], [-3.85, 6.64, 6.96], [-3.84, 5.44, 9.01], [-1.92, 9.51, 9.1], [-1.92, 8.14, 11.03], [-3.84, 6.77, 10.99], [-3.84, 5.43, 12.93], [-1.92, 9.51, 12.93], [-1.92, 8.15, 14.85], [-3.84, 6.79, 14.85], [-3.84, 5.43, 16.77], [-1.92, 9.51, 16.77], [-1.92, 8.15, 18.69], [-3.84, 6.79, 18.69], [3.82, 10.86, 20.58], [-1.92, 9.49, 20.66], [-1.92, 8.05, 22.55], [-3.91, 6.82, 22.52], [3.71, 10.56, 24.07], [-1.97, 9.48, 24.44], [-1.93, 13.21, 7.56], [-3.85, 12.07, 6.96], [-3.84, 10.87, 9.01], [5.76, 4.08, 9.1], [-1.92, 13.57, 11.03], [-3.84, 12.2, 10.99], [-3.84, 10.87, 12.93], [-1.92, 14.94, 12.93], [-1.92, 13.59, 14.85], [-3.84, 12.23, 14.85], [-3.84, 10.87, 16.77], [-1.92, 14.94, 16.77], [-1.92, 13.59, 18.69], [-3.84, 12.23, 18.69], [-3.83, 10.86, 20.59], [-1.89, 14.94, 20.61], [-1.84, 13.63, 22.55], [-3.8, 12.33, 22.42], [-3.77, 11.02, 24.3], [-1.81, 14.82, 24.61], [1.92, 2.34, 7.56], [-0.01, 1.2, 6.96], [-0.0, 0.0, 9.01], [1.92, 4.08, 9.1], [1.92, 2.7, 11.03], [-0.0, 1.34, 10.99], [0.0, 0.0, 12.93], [1.92, 4.08, 12.93], [1.92, 2.72, 14.85], [0.0, 1.36, 14.85], [0.0, 0.0, 16.77], [1.92, 4.08, 16.77], [1.92, 2.72, 18.69], [0.0, 1.36, 18.69], [0.0, 16.29, 20.57], [1.92, 4.1, 20.59], [1.91, 2.71, 22.46], [-0.03, 1.37, 22.47], [-7.6, 10.83, 24.32], [1.77, 4.02, 24.42], [1.92, 7.77, 7.56], [-0.01, 6.64, 6.96], [-0.0, 5.44, 9.01], [1.92, 9.51, 9.1], [1.92, 8.14, 11.03], [-0.0, 6.77, 10.99], [0.0, 5.43, 12.93], [1.92, 9.51, 12.93], [1.92, 8.15, 14.85], [0.0, 6.79, 14.85], [0.0, 5.43, 16.77], [1.92, 9.51, 16.77], [1.92, 8.15, 18.69], [-0.0, 6.79, 18.69], [-0.02, 5.41, 20.58], [1.92, 9.5, 20.61], [1.92, 8.13, 22.51], [0.02, 6.77, 22.47], [0.06, 5.76, 24.6], [1.92, 9.24, 24.58], [1.92, 13.21, 7.56], [-0.01, 12.07, 6.96], [-0.0, 10.87, 9.01], [-5.77, 9.51, 9.1], [1.92, 13.57, 11.03], [-0.0, 12.2, 10.99], [0.0, 10.87, 12.93], [-5.76, 9.51, 12.93], [1.92, 13.59, 14.85], [0.0, 12.23, 14.85], [0.0, 10.87, 16.77], [-5.76, 9.51, 16.77], [1.92, 13.59, 18.69], [0.0, 12.23, 18.69], [0.01, 10.88, 20.64], [-5.76, 9.51, 20.6], [-5.8, 8.23, 22.58], [0.03, 12.19, 22.6], [0.11, 10.7, 24.48], [-5.66, 9.64, 24.45], [5.76, 7.77, 7.56], [3.84, 6.64, 6.96], [3.84, 5.44, 9.01], [-1.92, 4.08, 9.1], [5.77, 8.14, 11.03], [3.84, 6.77, 10.99], [3.84, 5.43, 12.93], [-1.92, 4.08, 12.93], [-1.92, 2.72, 14.85], [3.84, 6.79, 14.85], [3.84, 5.43, 16.77], [-1.92, 4.08, 16.77], [-1.92, 2.72, 18.69], [3.84, 6.79, 18.69], [3.87, 5.44, 20.62], [-1.95, 4.06, 20.61], [5.74, 8.14, 22.54], [3.83, 6.72, 22.62], [3.92, 5.21, 24.5], [-1.86, 4.29, 24.34], [-3.01, 4.85, 46.37], [1.95, 1.57, 45.69], [6.03, 4.49, 45.68], [-6.89, 10.23, 46.8], [0.82, 3.61, 44.21], [1.64, 6.38, 44.41], [-2.01, 3.44, 44.17], [4.53, 6.28, 44.15], [-6.86, 10.34, 42.02], [5.69, 4.84, 41.99], [1.82, 10.3, 41.99], [-3.01, 4.92, 41.96], [4.68, 6.28, 39.81], [-2.0, 3.48, 39.78], [1.82, 6.22, 39.77], [0.82, 3.55, 39.75], [-3.02, 4.91, 37.59], [1.85, 10.27, 37.56], [5.67, 4.86, 37.57], [-6.85, 10.35, 37.53], [0.83, 3.56, 35.38], [1.85, 6.2, 35.35], [-2.02, 3.5, 35.35], [4.67, 6.26, 35.32], [-6.86, 10.34, 33.17], [5.69, 4.84, 33.13], [1.82, 10.3, 33.14], [-3.01, 4.92, 33.1], [4.68, 6.28, 30.95], [-2.0, 3.48, 30.92], [1.82, 6.22, 30.92], [0.82, 3.55, 30.89], [-2.93, 4.77, 28.61], [1.95, 10.48, 28.61], [5.58, 4.85, 28.75], [-6.93, 10.2, 28.57], [0.98, 2.24, 26.14], [1.13, 7.38, 26.18], [-1.77, 3.15, 26.56], [4.07, 6.46, 26.87], [-3.01, 13.0, 46.37], [1.95, 9.72, 45.69], [-1.65, 7.21, 45.68], [0.8, 7.51, 46.8], [0.82, 11.76, 44.21], [-6.05, 9.1, 44.41], [-2.01, 11.59, 44.17], [-3.15, 8.99, 44.15], [0.82, 7.62, 42.02], [-2.0, 7.56, 41.99], [1.82, 2.15, 41.99], [-3.01, 13.07, 41.96], [-3.01, 9.0, 39.81], [-2.0, 11.63, 39.78], [-5.86, 8.94, 39.77], [0.82, 11.7, 39.75], [-3.02, 13.06, 37.59], [1.85, 2.12, 37.56], [-2.02, 7.58, 37.57], [0.84, 7.64, 37.53], [0.83, 11.72, 35.38], [-5.84, 8.92, 35.35], [-2.02, 11.66, 35.35], [-3.02, 8.98, 35.32], [0.82, 7.62, 33.17], [-2.0, 7.56, 33.13], [1.82, 2.15, 33.14], [-3.01, 13.07, 33.1], [-3.01, 9.0, 30.95], [-2.0, 11.63, 30.92], [-5.86, 8.94, 30.92], [0.82, 11.7, 30.89], [-3.14, 13.15, 28.82], [1.8, 1.89, 28.91], [-1.89, 7.39, 28.85], [0.85, 7.83, 28.86], [0.19, 11.83, 26.81], [-5.62, 8.36, 26.53], [-2.54, 12.62, 26.12], [-2.87, 9.03, 26.81]], "relaxed_positions_A": [[-1.93, 7.77, 7.56], [-3.85, 6.64, 6.96], [-3.84, 5.44, 9.01], [-1.92, 9.51, 9.1], [-1.92, 8.14, 11.03], [-3.84, 6.77, 10.99], [-3.84, 5.43, 12.93], [-1.92, 9.51, 12.93], [-1.92, 8.15, 14.85], [-3.84, 6.79, 14.85], [-3.84, 5.43, 16.77], [-1.92, 9.51, 16.77], [-1.92, 8.15, 18.69], [-3.84, 6.79, 18.69], [3.82, 10.86, 20.59], [-1.92, 9.49, 20.65], [-1.92, 8.05, 22.55], [-3.92, 6.82, 22.52], [3.69, 10.57, 24.1], [-1.97, 9.48, 24.45], [-1.93, 13.21, 7.56], [-3.85, 12.07, 6.96], [-3.84, 10.87, 9.01], [5.76, 4.08, 9.1], [-1.92, 13.57, 11.03], [-3.84, 12.2, 10.99], [-3.84, 10.87, 12.93], [-1.92, 14.94, 12.93], [-1.92, 13.59, 14.85], [-3.84, 12.23, 14.85], [-3.84, 10.87, 16.77], [-1.92, 14.94, 16.77], [-1.92, 13.59, 18.69], [-3.84, 12.23, 18.69], [-3.83, 10.86, 20.59], [-1.9, 14.94, 20.61], [-1.86, 13.62, 22.56], [-3.81, 12.31, 22.41], [-3.77, 11.05, 24.35], [-1.83, 14.82, 24.61], [1.92, 2.34, 7.56], [-0.01, 1.2, 6.96], [-0.0, 0.0, 9.01], [1.92, 4.08, 9.1], [1.92, 2.7, 11.03], [-0.0, 1.34, 10.99], [0.0, 0.0, 12.93], [1.92, 4.08, 12.93], [1.92, 2.72, 14.85], [0.0, 1.36, 14.85], [0.0, 0.0, 16.77], [1.92, 4.08, 16.77], [1.92, 2.72, 18.69], [0.0, 1.36, 18.69], [0.0, 16.3, 20.58], [1.92, 4.09, 20.59], [1.91, 2.71, 22.48], [-0.04, 1.39, 22.48], [-7.61, 10.82, 24.31], [1.76, 4.04, 24.41], [1.92, 7.77, 7.56], [-0.01, 6.64, 6.96], [-0.0, 5.44, 9.01], [1.92, 9.51, 9.1], [1.92, 8.14, 11.03], [-0.0, 6.77, 10.99], [0.0, 5.43, 12.93], [1.92, 9.51, 12.93], [1.92, 8.15, 14.85], [0.0, 6.79, 14.85], [0.0, 5.43, 16.77], [1.92, 9.51, 16.77], [1.92, 8.15, 18.69], [0.0, 6.79, 18.69], [-0.02, 5.43, 20.6], [1.92, 9.49, 20.62], [1.91, 8.12, 22.55], [0.01, 6.75, 22.5], [0.03, 5.78, 24.68], [1.91, 9.24, 24.62], [1.92, 13.21, 7.56], [-0.01, 12.07, 6.96], [-0.0, 10.87, 9.01], [-5.77, 9.51, 9.1], [1.92, 13.57, 11.03], [-0.0, 12.2, 10.99], [0.0, 10.87, 12.93], [-5.76, 9.51, 12.93], [1.92, 13.59, 14.85], [0.0, 12.23, 14.85], [0.0, 10.87, 16.77], [-5.76, 9.51, 16.77], [1.92, 13.59, 18.69], [0.0, 12.23, 18.69], [0.01, 10.87, 20.64], [-5.76, 9.51, 20.61], [-5.8, 8.24, 22.6], [0.02, 12.19, 22.61], [0.11, 10.7, 24.49], [-5.66, 9.65, 24.48], [5.76, 7.77, 7.56], [3.84, 6.64, 6.96], [3.84, 5.44, 9.01], [-1.92, 4.08, 9.1], [5.77, 8.14, 11.03], [3.84, 6.77, 10.99], [3.84, 5.43, 12.93], [-1.92, 4.08, 12.93], [-1.92, 2.72, 14.85], [3.84, 6.79, 14.85], [3.84, 5.43, 16.77], [-1.92, 4.08, 16.77], [-1.92, 2.72, 18.69], [3.84, 6.79, 18.69], [3.86, 5.43, 20.63], [-1.95, 4.07, 20.61], [5.72, 8.15, 22.55], [3.82, 6.71, 22.63], [3.9, 5.2, 24.5], [-1.88, 4.29, 24.34], [-2.99, 4.85, 46.37], [1.97, 1.57, 45.69], [6.06, 4.49, 45.68], [-6.86, 10.22, 46.8], [0.85, 3.6, 44.21], [1.66, 6.37, 44.41], [-1.98, 3.44, 44.16], [4.55, 6.27, 44.15], [-6.84, 10.34, 42.02], [5.71, 4.83, 41.98], [1.85, 10.3, 41.99], [-2.98, 4.92, 41.96], [4.7, 6.28, 39.81], [-1.97, 3.48, 39.77], [1.85, 6.22, 39.77], [0.85, 3.54, 39.74], [-3.0, 4.9, 37.59], [1.87, 10.27, 37.56], [5.69, 4.86, 37.56], [-6.83, 10.35, 37.53], [0.86, 3.56, 35.38], [1.87, 6.2, 35.35], [-2.0, 3.5, 35.34], [4.69, 6.26, 35.32], [-6.84, 10.34, 33.17], [5.71, 4.83, 33.13], [1.85, 10.3, 33.14], [-2.98, 4.92, 33.1], [4.7, 6.28, 30.95], [-1.97, 3.48, 30.92], [1.85, 6.22, 30.92], [0.85, 3.54, 30.89], [-2.89, 4.77, 28.62], [2.02, 10.55, 28.59], [5.6, 4.83, 28.73], [-6.9, 10.2, 28.57], [1.02, 2.29, 26.14], [1.1, 7.41, 26.22], [-1.75, 3.15, 26.54], [4.08, 6.46, 26.87], [-2.99, 13.0, 46.37], [1.97, 9.72, 45.69], [-1.63, 7.21, 45.68], [0.82, 7.51, 46.8], [0.85, 11.75, 44.21], [-6.02, 9.09, 44.41], [-1.98, 11.59, 44.16], [-3.13, 8.99, 44.15], [0.84, 7.62, 42.02], [-1.97, 7.55, 41.98], [1.85, 2.14, 41.99], [-2.98, 13.07, 41.96], [-2.99, 9.0, 39.81], [-1.97, 11.63, 39.77], [-5.84, 8.94, 39.77], [0.85, 11.69, 39.74], [-3.0, 13.05, 37.59], [1.87, 2.12, 37.56], [-2.0, 7.58, 37.56], [0.86, 7.63, 37.53], [0.86, 11.71, 35.38], [-5.82, 8.91, 35.35], [-2.0, 11.65, 35.34], [-3.0, 8.98, 35.32], [0.84, 7.62, 33.17], [-1.97, 7.55, 33.13], [1.85, 2.14, 33.14], [-2.98, 13.07, 33.1], [-2.99, 9.0, 30.95], [-1.97, 11.63, 30.92], [-5.84, 8.94, 30.92], [0.85, 11.69, 30.89], [-3.14, 13.14, 28.84], [1.8, 1.88, 28.91], [-1.82, 7.39, 28.82], [0.89, 7.91, 28.93], [0.18, 11.81, 26.83], [-5.65, 8.34, 26.54], [-2.53, 12.66, 26.12], [-2.87, 8.97, 26.77]], "largest_force_eV_per_A": 0.066}, "notes_on_the_results": {"warnings": ["The joined cell has rearranged, moving an atom of Ag in AgInTe₂ by 1.5 Å, and another search could end elsewhere."]}, "run_times": ["structure search with the learned potential PET-MAD and D3 (200 atoms): 439 s on 16 vCPUs (AMD EPYC).", "r²SCAN+rVV10 potentials and edges of a bulk crystal in our DFT code, 2 runs (2 to 8 atoms): 3 to 6 s each on 16 vCPUs (AMD EPYC).", "HSE06 band edges of a bulk crystal in our DFT code, 2 runs (2 to 8 atoms): 8 to 16 s each on 16 vCPUs (AMD EPYC, Intel Xeon).", "r²SCAN+rVV10 relaxation of a slab in our DFT code, 3 runs (80 to 200 atoms): 93 to 529 s each on 16 vCPUs (AMD EPYC, Intel Xeon).", "r²SCAN+rVV10 single point of a slab in our DFT code, 3 runs (80 to 200 atoms): 58 to 319 s each on 16 vCPUs (AMD EPYC)."]}